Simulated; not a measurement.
{"title": "Native point defects in Hf2Si", "crystal": {"formula": "Hf2Si", "structure": "CuAl2 type", "space group": "I4/mcm (140)", "r²SCAN conventional cell's edges in Å, and its angles": [6.557, 6.557, 5.171, 90.0, 90.0, 90.0]}, "method": "Plane-wave PAW DFT in our DFT code, in a periodic cell of 96 sites, at the perfect crystal's lattice at 0 K, with no spin–orbit coupling or zero-point energy. The learned potential PET-MAD proposed the starting structures, and gives none of the values. Structures and vibrations are r²SCAN's, without spin, with 0.25 eV of Gaussian smearing and k-points about 0.24 Å⁻¹ apart. Energies are single points on an interpolated mesh that is three times as fine, extrapolated from 0.15 eV of smearing to none, each with a search for lower electronic and magnetic states at 0.34 Å⁻¹. PBEsol and RPBE take those structures, scaled to their own volumes of the crystal. The smooth cutoff's middle is 360 eV in r²SCAN and 360 eV in the others. Each energy is corrected to zero pressure, by r²SCAN's stress and bulk modulus. The vibrations of 2 higher forms were run separately, in 23 minutes on an H100, and aren't among its listed runs.", "lab_check": "This method missed its lab check. The main method differed from the measured values of 12 energies of vacancies' formation and migration by 12% on average; 5 elements' activation energies of self-diffusion by 3% on average; 5 elements' diffusion coefficients at high temperatures by a factor of 6.9 on average (all too low); 7 tracers' activation energies in compounds by 27% on average (5 too high); and 4 tracers' diffusion coefficients in compounds by a factor of 110 on average (all too low). Those are in Al, Co, Cu, Mo, MoSi2, Ni2Si, Ni3Al, NiAl, TiAl and W, and we found no firm value for Ru, Rh or Ir. Only the compounds' tracers were outside our limits. Compounds were taken as exactly stoichiometric, though a slight excess of one element can move their energies by more than these misses.", "our_tests": "In r²SCAN, in five or six crystals of high symmetry, cells of over twice the size moved 24 single defects' formation energies by 2% on average (0.13 eV at most), and 10 vacancies' barriers by 2% (0.08 eV). One of those cells' 9 searches for an interstitial missed its lowest form, by 0.2 eV. Denser k-points moved such energies by under 1% on average, and prefactors by up to threefold. A second search, on another potential, repeated 20 of 20 defects' barriers, and VASP's single points differed on 13 by under 1% on average (0.04 eV at most). A search can still miss a lower form or route. ", "about": "Defects are dilute and in equilibrium, which a real film may be far from at 400 °C or less. All methods take their entropies from r²SCAN's classical harmonic vibrations, with any under 1.0 THz raised to that, and with an even thermal expansion to first order. Electrons' and spins' entropies are left out. A compound's formation energies are effective ones: the slope of the Arrhenius plot of a defect's number at 300 °C, at a fixed composition, which is about zero for the defect that holds an excess. An excess of either element is held in solution, though a real crystal may shed it as another phase. Lengths are in Å, volumes in Å³, charges in e and moments in μB. Bader charges are rough, and are left out where the program found their basins unstable.", "search": "Each unlike site's vacancy or antisite was shaken, and an extra atom was tried in the holes and as dumbbells. DFT relaxed the lowest few of each. A compound's vacancy may fall lower by taking in an atom of the other element, which isn't sought here.", "supercell": [[0.0, 13.1143, 0.0], [-13.1143, 0.0, 0.0], [-6.5571, 6.5571, 10.3427]], "perfect crystal, in r²SCAN": {"Si": {}, "Hf": {}}, "sets of far-apart defects that keep the composition, eV": {"the vacancies of one formula unit": {"r²SCAN": 10.79, "PBEsol": 10.61, "RPBE": 9.7}, "one antisite of each kind": {"r²SCAN": 6.62, "PBEsol": 6.03, "RPBE": 6.06}, "Hf's vacancy and interstitial": {"r²SCAN": 11.65, "PBEsol": 11.02, "RPBE": 10.9}, "Si's vacancy and interstitial": {"r²SCAN": 7.42, "PBEsol": 7.09, "RPBE": 6.81}}, "defects": [{"defect": "Hf vacancy", "stoichiometric": {"effective formation energy, eV": {"r²SCAN": 4.04, "PBEsol": 4.01, "RPBE": 3.63}, "log10 of its share of the sites at 400 °C": {"r²SCAN": -28.8, "PBEsol": -28.6, "RPBE": -25.7}}, "0.2 at.% more Hf": {"effective formation energy, eV": {"r²SCAN": 5.35, "PBEsol": 5.16, "RPBE": 4.84}, "log10 of its share of the sites at 400 °C": {"r²SCAN": -36.9, "PBEsol": -35.5, "RPBE": -33.0}}, "0.2 at.% more Si": {"effective formation energy, eV": {"r²SCAN": 3.14, "PBEsol": 3.15, "RPBE": 2.81}, "log10 of its share of the sites at 400 °C": {"r²SCAN": -23.3, "PBEsol": -23.3, "RPBE": -20.8}}, "r²SCAN relaxation volume": -2.9, "in r²SCAN": {"parts": [{"part": "Hf vacancy", "neighbours": {"Si": "4 at 2.76", "Hf": "1 at 2.78, 2 at 3.07, 4 at 3.36"}, "neighbours in the perfect cell": {"Si": "4 at 2.79", "Hf": "1 at 2.91, 2 at 3.11, 4 at 3.30"}}]}, "structure": {"elements, in order": "Si32Hf63", "positions": [[-6.5566, 13.1514, 1.2798], [-6.5604, 13.1062, 3.8795], [-13.1113, 13.1151, 1.295], [-13.1176, 13.1162, 3.8719], [-9.8378, 3.2816, 3.8852], [-9.8377, 16.3962, 6.4708], [-6.5544, 6.5331, 1.2819], [-6.5602, 6.5592, 3.8852], [-3.2704, 3.2818, 3.8795], [-16.3905, 16.392, 6.4652], [-13.1092, 6.5531, 1.2923], [-13.1134, 6.5548, 3.8776], [-13.1175, 6.5489, 6.4632], [-13.1138, 6.5942, 9.0628], [-9.8335, 9.8348, 3.8776], [-9.8276, 9.839, 6.4633], [-6.5605, 6.5591, 6.4709], [-6.5541, 6.558, 9.0477], [-3.2805, 9.839, 3.8719], [-16.3949, 9.8387, 6.4575], [-16.3688, 9.833, 9.0609], [-9.8116, 3.2759, 1.2818], [-13.1173, 13.1163, 6.4576], [-13.1115, 13.0902, 9.0609], [-9.8727, 9.8352, 9.0628], [-3.3156, 3.278, 1.2799], [-6.5563, 13.112, 6.4651], [-6.5521, 13.1102, 9.0505], [-16.3888, 16.3878, 9.0505], [-9.8317, 9.8306, 1.2922], [-9.8365, 16.3898, 9.0477], [-3.2794, 9.8326, 1.2951], [-7.6013, 2.2485, 2.6416], [-4.3352, 14.1709, 2.5625], [-2.2281, 1.0299, 0.0], [-12.0813, 2.2549, 0.0], [-14.1463, 2.2589, 2.5793], [-10.8664, 14.1463, 2.5859], [-8.8158, 1.0183, 0.0], [-8.7903, 5.5118, 2.5788], [-10.8672, 5.5349, 5.1825], [-7.5886, 4.31, 5.1786], [-5.527, 4.3228, 2.6417], [-5.5334, 8.8028, 0.0], [-7.5845, 8.8014, 2.5835], [-4.3106, 7.5878, 2.5859], [-2.2444, 7.5837, 0.0001], [-2.2505, 5.5297, 2.5838], [-4.3066, 5.5273, 5.1686], [-14.1416, 4.3059, 5.1713], [-12.08, 4.3058, 2.5835], [-12.086, 8.8074, 0.0], [-14.1397, 8.8071, 2.5801], [-10.8543, 7.5757, 2.584], [-8.7972, 7.5734, 0.0], [-12.0857, 8.8071, 5.1928], [-14.1584, 8.8058, 7.7011], [-10.8924, 7.6138, 7.7802], [-8.8136, 7.5886, 5.1827], [-8.8084, 12.0863, 2.5838], [-10.8638, 12.0845, 5.1741], [-7.5845, 10.863, 5.1714], [-5.5375, 10.8677, 2.5795], [-5.5311, 8.8096, 5.1714], [-7.5892, 8.816, 7.7633], [-17.4235, 7.5892, 7.7568], [-15.363, 7.5852, 5.1741], [-2.2691, 12.1049, 2.5749], [-4.31, 12.0921, 5.16], [-14.1457, 10.8672, 5.1642], [-12.0857, 10.8611, 2.5801], [-15.3474, 12.0689, 7.7639], [-10.852, 5.5186, 0.0], [-7.4928, 4.2143, -0.0001], [-12.0843, 10.8799, 7.7012], [-12.0882, 15.3667, 5.1713], [-14.1416, 15.3586, 7.7592], [-10.8677, 14.145, 7.7568], [-8.8059, 14.1423, 5.1686], [-8.8077, 12.0869, 7.7589], [-4.2969, 5.5371, 0.0], [-1.0451, 4.3028, 0.0], [-5.5228, 10.863, 7.7591], [-5.5285, 15.3643, 5.15], [-7.5826, 15.3642, 7.7626], [-17.4114, 14.1328, 7.7588], [-15.3706, 14.1458, 5.1601], [-15.3655, 5.5291, 7.7589], [-10.8623, 12.0801, 0.0], [-7.5813, 10.8808, 0.0], [-12.0946, 17.4249, 7.7633], [-8.8263, 5.5477, 7.7678], [-4.3086, 12.0637, 0.0001], [-1.0287, 10.8643, 0.0], [-5.5285, 17.4183, 7.7626]]}}, {"defect": "Si vacancy", "stoichiometric": {"effective formation energy, eV": {"r²SCAN": 2.7, "PBEsol": 2.58, "RPBE": 2.45}, "log10 of its share of the sites at 400 °C": {"r²SCAN": -19.3, "PBEsol": -18.4, "RPBE": -17.4}}, "0.2 at.% more Hf": {"effective formation energy, eV": {"r²SCAN": 0.08, "PBEsol": 0.28, "RPBE": 0.03}, "log10 of its share of the sites at 400 °C": {"r²SCAN": -3.3, "PBEsol": -4.7, "RPBE": -3.0}}, "0.2 at.% more Si": {"effective formation energy, eV": {"r²SCAN": 4.5, "PBEsol": 4.3, "RPBE": 4.08}, "log10 of its share of the sites at 400 °C": {"r²SCAN": -30.5, "PBEsol": -29.0, "RPBE": -27.3}}, "r²SCAN relaxation volume": -3.6, "in r²SCAN": {"parts": [{"part": "Si vacancy", "neighbours": {"Si": "2 at 2.62", "Hf": "8 at 2.78"}, "neighbours in the perfect cell": {"Si": "2 at 2.59", "Hf": "8 at 2.79"}}]}, "structure": {"elements, in order": "Si31Hf64", "positions": [[-6.5572, 13.1143, 3.9137], [-13.1143, 13.1142, 1.2929], [-13.1143, 13.1143, 3.8759], [-9.8313, 3.2748, 3.8746], [-9.8349, 16.3936, 6.4642], [-6.5571, 6.5571, 1.2929], [-6.5571, 6.5571, 3.8759], [-3.2823, 3.2742, 3.8746], [-16.392, 16.392, 6.4642], [-13.1143, 6.5571, 1.2929], [-13.1143, 6.5571, 3.8685], [-13.1143, 6.5571, 6.4735], [-13.1143, 6.5571, 9.0148], [-9.8319, 9.8401, 3.8746], [-9.8365, 9.8365, 6.4642], [-6.5571, 6.5571, 6.4642], [-6.5571, 6.5571, 9.0525], [-3.283, 9.8395, 3.8745], [-16.3936, 9.8349, 6.4642], [-16.3891, 9.8313, 9.0538], [-9.824, 3.2668, 1.2929], [-13.1143, 13.1142, 6.4642], [-13.1143, 13.1143, 9.0525], [-9.84, 9.832, 9.0538], [-3.2903, 3.2669, 1.2929], [-6.5571, 13.1143, 6.4549], [-6.5571, 13.1142, 9.0599], [-16.3885, 16.3966, 9.0538], [-9.824, 9.8474, 1.2928], [-9.8394, 16.3972, 9.0538], [-3.2903, 9.8474, 1.2929], [-5.5318, 2.2228, -0.0205], [-7.5825, 2.2228, 2.6062], [-4.3343, 14.1396, 2.6063], [-2.2682, 1.0152, 0.0002], [-12.0842, 2.2498, 0.0023], [-14.1443, 2.2498, 2.5835], [-10.846, 14.1294, 2.5855], [-8.7799, 1.0253, -0.0204], [-8.807, 5.527, 2.5834], [-10.8624, 5.531, 5.1591], [-7.5865, 4.3047, 5.1661], [-5.542, 4.2889, 2.5855], [-5.542, 8.8254, 0.0003], [-7.5723, 8.8254, 2.5855], [-4.3073, 7.5872, 2.5834], [-2.2542, 7.5877, 0.0021], [-2.2542, 5.5266, 2.5837], [-4.3076, 5.5273, 5.1682], [-14.1404, 4.3052, 5.1591], [-12.0837, 4.3029, 2.5836], [-12.0837, 8.8113, 0.002], [-14.1448, 8.8113, 2.5836], [-10.8601, 7.5876, 2.5837], [-8.8069, 7.5872, 0.0022], [-12.0882, 8.809, 5.1591], [-14.1414, 8.8115, 7.7477], [-10.8598, 7.5842, 7.7478], [-8.8067, 7.5869, 5.1682], [-8.78, 12.0889, 2.6062], [-10.8619, 12.0848, 5.1661], [-7.5843, 10.8599, 5.1807], [-5.5318, 10.8916, 2.6061], [-5.5277, 8.8096, 5.1661], [-7.5869, 8.8067, 7.7602], [-17.419, 7.5865, 7.7622], [-15.3662, 7.5832, 5.1591], [-2.2682, 12.0991, 2.5854], [-4.3027, 12.0872, 5.1807], [-14.144, 10.8647, 5.1683], [-12.0842, 10.8644, 2.5835], [-15.3638, 12.0844, 7.7601], [-10.8601, 5.5266, 0.0021], [-7.5723, 4.2888, 0.0003], [-12.0849, 10.8618, 7.7624], [-12.0845, 15.3638, 5.1683], [-14.1436, 15.3667, 7.7623], [-10.8647, 14.1441, 7.7601], [-8.8116, 14.1414, 5.1807], [-8.809, 12.0882, 7.7693], [-4.3073, 5.527, 0.0023], [-1.0305, 4.3029, 0.0021], [-5.531, 10.8624, 7.7692], [-5.53, 15.3687, 5.1806], [-7.5832, 15.3662, 7.7692], [-17.4195, 14.1403, 7.7693], [-15.3666, 14.1437, 5.1661], [-15.3687, 5.53, 7.7478], [-10.846, 12.0991, 0.0002], [-7.5825, 10.8914, -0.0205], [-12.0871, 17.417, 7.7477], [-8.8095, 5.5277, 7.7622], [-4.3343, 12.089, -0.0205], [-1.0301, 10.8644, 0.0023], [-5.5273, 17.4219, 7.7602]]}}, {"defect": "Hf on Si's site", "stoichiometric": {"effective formation energy, eV": {"r²SCAN": 3.92, "PBEsol": 3.44, "RPBE": 3.61}, "log10 of its share of the sites at 400 °C": {"r²SCAN": -26.9, "PBEsol": -23.3, "RPBE": -24.6}}, "0.2 at.% more Hf": {"effective formation energy, eV": {"r²SCAN": -0.01, "PBEsol": 0.0, "RPBE": -0.01}, "log10 of its share of the sites at 400 °C": {"r²SCAN": -2.8, "PBEsol": -2.7, "RPBE": -2.9}}, "0.2 at.% more Si": {"effective formation energy, eV": {"r²SCAN": 6.62, "PBEsol": 6.03, "RPBE": 6.06}, "log10 of its share of the sites at 400 °C": {"r²SCAN": -43.6, "PBEsol": -39.2, "RPBE": -39.4}}, "r²SCAN relaxation volume": 11.2, "in r²SCAN": {"parts": [{"part": "Hf on Si's site", "neighbours": {"Si": "2 at 2.65", "Hf": "8 at 2.88"}}]}, "structure": {"elements, in order": "Si31Hf65", "positions": [[-6.5574, 13.1141, 3.9449], [-13.1143, 13.1142, 1.2928], [-13.1144, 13.1142, 3.8791], [-9.8548, 3.2824, 3.8913], [-9.8371, 16.3914, 6.4641], [-6.557, 6.5571, 1.2928], [-6.5571, 6.557, 3.8791], [-3.2746, 3.2978, 3.8914], [-16.3943, 16.3942, 6.4642], [-13.1141, 6.5571, 1.2928], [-13.1142, 6.5571, 3.8731], [-13.1143, 6.5572, 6.447], [-13.1145, 6.5569, 8.9833], [-9.8394, 9.8168, 3.8912], [-9.8344, 9.8343, 6.4641], [-6.5572, 6.5571, 6.4642], [-6.5573, 6.5571, 9.0493], [-3.2596, 9.8319, 3.8912], [-16.3915, 9.837, 6.4641], [-16.3966, 9.8546, 9.0371], [-9.8483, 3.291, 1.2928], [-13.1143, 13.1142, 6.4641], [-13.1143, 13.1143, 9.0492], [-9.8165, 9.8396, 9.0369], [-3.2659, 3.2912, 1.2928], [-6.5571, 13.1142, 6.4814], [-6.5571, 13.1142, 9.0551], [-16.4118, 16.389, 9.037], [-9.8482, 9.8232, 1.2928], [-9.8317, 16.3735, 9.0368], [-3.266, 9.823, 1.2928], [-5.4878, 2.3045, -0.0606], [-7.6266, 2.3038, 2.6462], [-4.2525, 14.1839, 2.6465], [-2.2414, 1.0364, 0.0007], [-12.0827, 2.2494, -0.0016], [-14.1459, 2.2494, 2.5872], [-10.8731, 14.1507, 2.5851], [-8.8608, 1.0689, -0.06], [-8.8066, 5.5255, 2.5872], [-10.869, 5.5323, 5.1624], [-7.5893, 4.308, 5.1709], [-5.5206, 4.3158, 2.585], [-5.5206, 8.7983, 0.0004], [-7.5937, 8.7981, 2.585], [-4.3078, 7.5887, 2.5872], [-2.249, 7.5784, -0.0017], [-2.2489, 5.5358, 2.5872], [-4.3079, 5.5349, 5.1735], [-14.139, 4.3119, 5.1626], [-12.0929, 4.308, 2.5873], [-12.0928, 8.8062, -0.0018], [-14.1357, 8.8061, 2.5873], [-10.8652, 7.5786, 2.5874], [-8.8066, 7.5887, -0.0017], [-12.0894, 8.8023, 5.1624], [-14.1429, 8.8226, 7.7345], [-10.8487, 7.5857, 7.7349], [-8.8064, 7.5794, 5.1734], [-8.8606, 12.0452, 2.6456], [-10.8653, 12.0821, 5.1708], [-7.5858, 10.8486, 5.194], [-5.4881, 10.8101, 2.6458], [-5.525, 8.8061, 5.1708], [-7.5794, 8.8064, 7.7549], [-17.4224, 7.5892, 7.7575], [-15.3594, 7.5819, 5.1626], [-2.2412, 12.0777, 2.5848], [-4.2916, 12.0856, 5.1935], [-14.1366, 10.8649, 5.1734], [-12.0827, 10.8647, 2.5873], [-15.3636, 12.0919, 7.7548], [-10.8652, 5.5356, -0.0018], [-7.5937, 4.316, 0.0007], [-12.0821, 10.8652, 7.7575], [-12.092, 15.3634, 5.1733], [-14.1464, 15.3633, 7.7574], [-10.865, 14.1364, 7.7549], [-8.8228, 14.1428, 5.194], [-8.8023, 12.0894, 7.7657], [-4.3078, 5.5254, -0.0016], [-1.0213, 4.3082, -0.0016], [-5.5323, 10.869, 7.7657], [-5.5284, 15.3797, 5.1935], [-7.5818, 15.3594, 7.7657], [-17.4261, 14.1391, 7.766], [-15.3633, 14.1465, 5.1708], [-15.3799, 5.5285, 7.7342], [-10.8732, 12.0777, 0.0006], [-7.6263, 10.8108, -0.0602], [-12.0856, 17.4057, 7.7345], [-8.8062, 5.5249, 7.7574], [-4.2529, 12.0444, -0.0609], [-1.0317, 10.8648, -0.0016], [-5.5348, 17.4222, 7.755], [-6.5557, 13.1149, 1.2928]]}}, {"defect": "Si on Hf's site", "stoichiometric": {"effective formation energy, eV": {"r²SCAN": 2.7, "PBEsol": 2.58, "RPBE": 2.45}, "log10 of its share of the sites at 400 °C": {"r²SCAN": -19.5, "PBEsol": -18.6, "RPBE": -17.6}}, "0.2 at.% more Hf": {"effective formation energy, eV": {"r²SCAN": 6.63, "PBEsol": 6.03, "RPBE": 6.07}, "log10 of its share of the sites at 400 °C": {"r²SCAN": -43.6, "PBEsol": -39.2, "RPBE": -39.2}}, "0.2 at.% more Si": {"effective formation energy, eV": {"r²SCAN": 0.0, "PBEsol": 0.0, "RPBE": 0.0}, "log10 of its share of the sites at 400 °C": {"r²SCAN": -2.7, "PBEsol": -2.7, "RPBE": -2.7}}, "r²SCAN relaxation volume": -5.1, "in r²SCAN": {"parts": [{"part": "Si on Hf's site", "neighbours": {"Si": "2 at 2.62, 2 at 3.22", "Hf": "1 at 2.73, 2 at 3.05, 1 at 3.11, 2 at 3.14"}}]}, "structure": {"elements, in order": "Si33Hf63", "positions": [[-6.6186, 13.0511, 1.3099], [-6.5648, 13.1159, 3.867], [-13.1171, 13.1154, 1.2959], [-13.1183, 13.1118, 3.8788], [-9.8257, 3.2759, 3.8759], [-9.8307, 16.3994, 6.4655], [-6.5496, 6.5476, 1.2827], [-6.5513, 6.5476, 3.8704], [-3.2741, 3.2845, 3.8614], [-16.3983, 16.3853, 6.4516], [-13.1025, 6.5634, 1.2995], [-13.1069, 6.5647, 3.8867], [-13.122, 6.5587, 6.4755], [-13.1757, 6.494, 9.0328], [-9.8411, 9.8281, 3.891], [-9.8313, 9.8417, 6.4811], [-6.5611, 6.5547, 6.4637], [-6.56, 6.5583, 9.0467], [-3.2736, 9.8422, 3.8771], [-16.3829, 9.8331, 6.4667], [-16.3914, 9.8325, 9.0584], [-9.8343, 3.2753, 1.2842], [-13.1085, 13.1048, 6.4721], [-13.1067, 13.1047, 9.0599], [-9.8034, 9.8746, 9.0555], [-3.2462, 3.3175, 1.2871], [-6.5498, 13.1219, 6.4559], [-6.5454, 13.1205, 9.0431], [-16.4001, 16.3808, 9.0439], [-9.843, 9.8236, 1.2987], [-9.8332, 16.3999, 9.0493], [-3.2761, 9.8428, 1.2933], [-5.9281, 2.0971, 0.0002], [-7.5855, 2.234, 2.5523], [-4.3459, 14.1839, 2.513], [-2.2364, 1.0462, 0.0], [-12.0879, 2.2504, 0.0], [-14.1374, 2.262, 2.5821], [-10.8704, 14.1425, 2.5882], [-8.8372, 1.0012, 0.0], [-8.796, 5.5193, 2.5769], [-10.8632, 5.5381, 5.1855], [-7.5803, 4.3043, 5.1651], [-5.5166, 4.2939, 2.5513], [-5.5258, 8.808, 0.0], [-7.588, 8.7989, 2.5919], [-4.3035, 7.5916, 2.5851], [-2.2314, 7.5979, 0.0], [-2.2341, 5.5414, 2.5913], [-4.3068, 5.525, 5.1612], [-14.1399, 4.3065, 5.1729], [-12.0746, 4.3123, 2.5929], [-12.0883, 8.8099, -0.0001], [-14.138, 8.8124, 2.5906], [-10.856, 7.5789, 2.5957], [-8.8021, 7.5784, 0.0], [-12.0857, 8.8089, 5.2094], [-14.1426, 8.7912, 7.7903], [-10.903, 7.6268, 7.8295], [-8.812, 7.5869, 5.1852], [-8.8318, 12.0716, 2.5954], [-10.864, 12.0822, 5.1813], [-7.5828, 10.8636, 5.1697], [-5.5297, 10.8622, 2.5825], [-5.5284, 8.8083, 5.1692], [-7.5803, 8.8192, 7.7605], [-17.4276, 7.5854, 7.7544], [-15.3618, 7.5863, 5.1758], [-2.2703, 12.1088, 2.5773], [-4.306, 12.0953, 5.1571], [-14.1374, 10.8614, 5.1775], [-12.0876, 10.8632, 2.5902], [-15.3531, 12.0765, 7.7657], [-10.8565, 5.5298, 0.0], [-7.5684, 4.2794, -0.0001], [-12.0737, 10.851, 7.7912], [-12.0855, 15.3654, 5.1734], [-14.1451, 15.356, 7.7507], [-10.8607, 14.1488, 7.7575], [-8.8047, 14.1434, 5.1668], [-8.7912, 12.0985, 7.7513], [-4.2721, 5.5691, 0.0], [-1.0097, 4.3197, 0.0], [-5.5174, 10.8695, 7.7497], [-5.5286, 15.366, 5.1331], [-7.5808, 15.3695, 7.752], [-17.4131, 14.1361, 7.7469], [-15.3692, 14.144, 5.1574], [-15.3889, 5.5145, 7.7472], [-10.8767, 12.0668, 0.0], [-7.6018, 10.8482, 0.0], [-12.0868, 17.4194, 7.7601], [-8.8274, 5.5517, 7.7652], [-4.3233, 12.0897, 0.0], [-1.0285, 10.8684, -0.0001], [-5.5305, 17.4204, 7.7524]]}}, {"defect": "Hf interstitial", "stoichiometric": {"effective formation energy, eV": {"r²SCAN": 7.6, "PBEsol": 7.0, "RPBE": 7.27}, "log10 of its share of the sites at 400 °C": {"r²SCAN": -53.7, "PBEsol": -49.2, "RPBE": -51.2}}, "0.2 at.% more Hf": {"effective formation energy, eV": {"r²SCAN": 6.29, "PBEsol": 5.86, "RPBE": 6.06}, "log10 of its share of the sites at 400 °C": {"r²SCAN": -45.7, "PBEsol": -42.3, "RPBE": -44.0}}, "0.2 at.% more Si": {"effective formation energy, eV": {"r²SCAN": 8.5, "PBEsol": 7.86, "RPBE": 8.09}, "log10 of its share of the sites at 400 °C": {"r²SCAN": -59.3, "PBEsol": -54.5, "RPBE": -56.1}}, "r²SCAN relaxation volume": 25.7, "in r²SCAN": {"parts": [{"part": "Hf interstitial", "neighbours": {"Hf": "1 at 2.42, 2 at 2.48, 2 at 2.80", "Si": "4 at 2.76"}}], "other atoms far off any site, with that distance": [["Hf", 0.62]]}, "structure": {"elements, in order": "Si32Hf65", "positions": [[-6.5276, 13.1696, 1.2797], [-6.5773, 13.1157, 3.902], [-13.0137, 13.0581, 1.3626], [-13.1041, 13.1012, 3.8798], [-9.8496, 3.2921, 3.8881], [-9.8227, 16.3826, 6.4628], [-6.5676, 6.5864, 1.3165], [-6.5707, 6.571, 3.8881], [-3.28, 3.2986, 3.902], [-16.3849, 16.3999, 6.4697], [-13.1191, 6.5419, 1.2942], [-13.1214, 6.5491, 3.8728], [-13.1345, 6.5585, 6.4405], [-13.0848, 6.6125, 9.0628], [-9.8277, 9.8428, 3.8728], [-9.8371, 9.8558, 6.4405], [-6.5469, 6.5441, 6.4628], [-6.4566, 6.501, 8.9799], [-3.2656, 9.8254, 3.8798], [-16.4067, 9.8493, 6.4544], [-16.4222, 9.8461, 9.026], [-9.865, 3.289, 1.3165], [-13.1278, 13.1282, 6.4544], [-13.1247, 13.1436, 9.0261], [-9.8912, 9.8061, 9.0628], [-3.3341, 3.2489, 1.2797], [-6.5643, 13.1062, 6.4697], [-6.5619, 13.0991, 9.0484], [-16.3777, 16.3976, 9.0484], [-9.8205, 9.8405, 1.2941], [-9.7796, 16.2923, 8.9799], [-3.2224, 9.7351, 1.3626], [-7.6259, 2.2765, 2.6325], [-4.3282, 14.1638, 2.7951], [-1.7818, 1.0739, 0.0], [-12.0654, 2.2257, -0.0001], [-14.1414, 2.2372, 2.6241], [-10.8356, 14.145, 2.6047], [-8.816, 1.0553, -0.0001], [-8.8344, 5.5558, 2.6187], [-10.868, 5.5281, 5.1679], [-7.5909, 4.3123, 5.171], [-5.5551, 4.3472, 2.6325], [-5.5042, 8.7868, -0.0001], [-7.5844, 8.8216, 2.5904], [-4.3093, 7.5569, 2.6047], [-2.2408, 7.5395, -0.0001], [-2.2555, 5.5106, 2.5824], [-4.3052, 5.5325, 5.1728], [-14.1425, 4.3067, 5.1713], [-12.1002, 4.3058, 2.5904], [-12.0721, 8.7935, -0.0001], [-14.1204, 8.7836, 2.5932], [-10.8758, 7.5971, 2.5738], [-8.8151, 7.603, -0.0001], [-12.0968, 8.8182, 5.1548], [-14.183, 8.8336, 7.71], [-10.8853, 7.6067, 7.5473], [-8.8067, 7.5893, 5.1679], [-8.7892, 12.0912, 2.5825], [-10.8623, 12.0896, 5.1697], [-7.5854, 10.8639, 5.1713], [-5.5158, 10.8628, 2.6241], [-5.5295, 8.808, 5.1713], [-7.5843, 8.7943, 7.7185], [-17.3927, 7.5878, 7.7379], [-15.3683, 7.5837, 5.1697], [-2.2566, 12.0922, 2.5548], [-4.3108, 12.0852, 5.1746], [-14.148, 10.8694, 5.1715], [-12.0623, 10.8418, 2.5931], [-15.3915, 12.1129, 7.7238], [-10.8816, 5.5365, -0.0001], [-7.777, 4.4984, -0.0001], [-12.1123, 10.9044, 7.71], [-12.0866, 15.3652, 5.1713], [-14.1415, 15.3788, 7.7522], [-10.8664, 14.1141, 7.7379], [-8.8111, 14.1408, 5.1728], [-8.8127, 12.0677, 7.7602], [-4.3338, 5.5374, -0.0001], [-1.0407, 4.2949, -0.0001], [-5.5431, 10.8629, 7.7522], [-5.5397, 15.3753, 5.1877], [-7.5633, 15.3408, 7.7494], [-17.4329, 14.1543, 7.7687], [-15.3638, 14.1465, 5.1746], [-15.3464, 5.534, 7.7601], [-10.8181, 12.0765, -0.0001], [-7.5735, 10.8764, -0.0001], [-12.0729, 17.42, 7.7185], [-8.8137, 5.5351, 7.7878], [-4.3526, 11.6174, 0.0], [-1.0073, 10.8429, -0.0001], [-5.5051, 17.3989, 7.7494], [-4.2593, 0.9807, -0.0002], [-5.9688, 2.69, -0.0001]]}}, {"defect": "Hf on Si's site and Si interstitial, which the Hf interstitial can turn into", "stoichiometric": {"effective formation energy, eV": {"r²SCAN": 7.77, "PBEsol": 7.19, "RPBE": 7.15}, "log10 of its share of the sites at 400 °C": {"r²SCAN": -52.7, "PBEsol": -48.3, "RPBE": -48.0}}, "0.2 at.% more Hf": {"effective formation energy, eV": {"r²SCAN": 6.46, "PBEsol": 6.04, "RPBE": 5.94}, "log10 of its share of the sites at 400 °C": {"r²SCAN": -44.7, "PBEsol": -41.5, "RPBE": -40.8}}, "0.2 at.% more Si": {"effective formation energy, eV": {"r²SCAN": 8.67, "PBEsol": 8.05, "RPBE": 7.96}, "log10 of its share of the sites at 400 °C": {"r²SCAN": -58.3, "PBEsol": -53.6, "RPBE": -53.0}}, "r²SCAN relaxation volume": 30.5, "in r²SCAN": {"parts": [{"part": "Hf on Si's site", "neighbours": {"Si": "2 at 2.62, 1 at 2.66", "Hf": "1 at 2.87, 3 at 2.89, 2 at 2.92, 1 at 3.04, 1 at 3.17"}}, {"part": "Si interstitial", "neighbours": {"Hf": "1 at 2.33, 1 at 2.38, 1 at 2.46, 1 at 2.63, 1 at 2.65, 1 at 2.69", "Si": "1 at 2.64, 1 at 2.88, 1 at 2.95"}}], "the parts' distances from each other, from an antisite's lattice site": [2.62], "other atoms far off any site, with that distance": [["Hf", 0.64]]}}, {"defect": "Si interstitial", "stoichiometric": {"effective formation energy, eV": {"r²SCAN": 4.75, "PBEsol": 4.51, "RPBE": 4.4}, "log10 of its share of the sites at 400 °C": {"r²SCAN": -33.5, "PBEsol": -31.7, "RPBE": -30.9}}, "0.2 at.% more Hf": {"effective formation energy, eV": {"r²SCAN": 7.37, "PBEsol": 6.81, "RPBE": 6.82}, "log10 of its share of the sites at 400 °C": {"r²SCAN": -49.6, "PBEsol": -45.5, "RPBE": -45.3}}, "0.2 at.% more Si": {"effective formation energy, eV": {"r²SCAN": 2.95, "PBEsol": 2.79, "RPBE": 2.77}, "log10 of its share of the sites at 400 °C": {"r²SCAN": -22.4, "PBEsol": -21.1, "RPBE": -21.0}}, "r²SCAN relaxation volume": 17.8, "in r²SCAN": {"parts": [{"part": "Si interstitial", "neighbours": {"Hf": "1 at 2.30, 2 at 2.41, 2 at 2.62", "Si": "4 at 2.74"}}], "other atoms far off any site, with that distance": [["Hf", 0.62]]}}, {"defect": "Si interstitial", "stoichiometric": {"effective formation energy, eV": {"r²SCAN": 4.72, "PBEsol": 4.62, "RPBE": 4.36}, "log10 of its share of the sites at 400 °C": {"r²SCAN": -33.2, "PBEsol": -32.5, "RPBE": -30.5}}, "0.2 at.% more Hf": {"effective formation energy, eV": {"r²SCAN": 7.34, "PBEsol": 6.92, "RPBE": 6.78}, "log10 of its share of the sites at 400 °C": {"r²SCAN": -49.2, "PBEsol": -46.2, "RPBE": -45.0}}, "0.2 at.% more Si": {"effective formation energy, eV": {"r²SCAN": 2.92, "PBEsol": 2.9, "RPBE": 2.73}, "log10 of its share of the sites at 400 °C": {"r²SCAN": -22.0, "PBEsol": -21.9, "RPBE": -20.6}}, "r²SCAN relaxation volume": 21.4, "in r²SCAN": {"parts": [{"part": "Si interstitial", "neighbours": {"Hf": "2 at 2.28, 2 at 2.57, 2 at 2.85", "Si": "1 at 2.42"}}], "other atoms far off any site, with that distance": [["Hf", 0.63], ["Hf", 0.63]]}, "structure": {"elements, in order": "Si33Hf64", "positions": [[-6.5877, 13.1143, 1.2928], [-6.5641, 13.1071, 3.8829], [-13.1504, 13.1141, 1.2928], [-13.1441, 13.1071, 3.9399], [-9.7639, 3.4378, 3.985], [-9.8256, 16.4448, 6.5029], [-6.5453, 6.5571, 1.2928], [-6.5521, 6.573, 3.8686], [-3.2801, 3.2625, 3.8685], [-16.3827, 16.3406, 6.4252], [-13.117, 6.5571, 1.2928], [-13.1158, 6.5794, 3.8799], [-13.1162, 6.5844, 6.4657], [-13.1213, 6.5643, 9.0454], [-9.8442, 9.8553, 3.8637], [-9.8363, 9.843, 6.4676], [-6.5679, 6.5747, 6.4406], [-6.5873, 6.5644, 8.9881], [-3.2769, 9.8338, 3.8684], [-16.3934, 9.8284, 6.4606], [-16.4013, 9.8161, 9.0645], [-9.834, 3.2965, 1.3389], [-13.1248, 13.0967, 6.4875], [-13.1092, 13.0984, 9.0596], [-9.8341, 9.8375, 9.0598], [-3.2767, 3.2759, 1.2934], [-6.559, 13.087, 6.4626], [-6.5586, 13.092, 9.0483], [-16.321, 16.2335, 8.9432], [-9.8343, 9.8179, 1.2467], [-9.8373, 16.4088, 9.0597], [-3.2768, 9.8383, 1.2921], [2.3859, -0.0007, 1.2925], [-5.5328, 2.2489, 0.0063], [-7.5981, 2.2617, 2.6231], [-4.3094, 14.1302, 2.5743], [-2.2389, 1.0383, 0.002], [-12.0481, 2.2079, 0.0583], [-14.1484, 2.2708, 2.602], [-10.9867, 14.4938, 3.0917], [-8.7921, 1.0228, -0.0479], [-8.7941, 5.5725, 2.579], [-10.8696, 5.5889, 5.2068], [-7.5619, 4.3374, 5.1873], [-5.528, 4.3059, 2.5771], [-5.528, 8.8084, 0.0084], [-7.5888, 8.8131, 2.5683], [-4.3008, 7.5852, 2.5787], [-2.2494, 7.5878, -0.0006], [-2.2494, 5.5264, 2.5861], [-4.3005, 5.525, 5.1456], [-14.1661, 4.3383, 5.1728], [-12.0866, 4.3484, 2.6108], [-12.0866, 8.7657, -0.0252], [-14.1346, 8.8226, 2.5781], [-10.8667, 7.6037, 2.5766], [-8.7941, 7.5418, 0.0066], [-12.0827, 8.8257, 5.1644], [-14.1444, 8.8152, 7.7583], [-10.8669, 7.6042, 7.7615], [-8.807, 7.6129, 5.1606], [-8.7921, 12.0916, 2.6338], [-10.8577, 12.0965, 5.2137], [-7.5872, 10.8561, 5.1701], [-5.5327, 10.8653, 2.5792], [-5.5267, 8.8113, 5.1683], [-7.5892, 8.811, 7.7472], [-17.4149, 7.575, 7.7148], [-15.3688, 7.5875, 5.1596], [-2.239, 12.0759, 2.5835], [-4.3098, 12.0672, 5.1667], [-14.1462, 10.8605, 5.1808], [-12.0484, 10.9061, 2.5274], [-15.3641, 12.0586, 7.7676], [-10.8666, 5.5106, 0.0089], [-7.5887, 4.3012, 0.0171], [-12.0838, 10.86, 7.7599], [-12.1352, 15.4562, 5.3179], [-14.119, 15.3339, 7.7408], [-10.8576, 14.1464, 7.7826], [-8.7874, 14.1697, 5.2218], [-8.8116, 12.0839, 7.7685], [-4.3008, 5.529, 0.0069], [-1.0203, 4.2916, 0.0075], [-5.5256, 10.8457, 7.7638], [-5.5336, 15.3415, 5.1524], [-7.609, 15.3329, 7.7555], [-17.4267, 14.0824, 7.7214], [-15.3746, 14.1117, 5.1652], [-15.3445, 5.5017, 7.7063], [-10.9876, 11.7346, -0.5075], [-7.5982, 10.8526, -0.0374], [-12.0908, 17.4441, 7.7758], [-8.8176, 5.5596, 7.7629], [-4.3095, 12.0982, 0.0112], [-1.0342, 10.8434, -0.0166], [-5.5782, 17.3292, 7.6099]]}}], "run_times": ["r²SCAN relaxation of the crystal, and its stresses in each functional, in our DFT code (6 atoms): 113 s on 16 vCPUs (AMD EPYC).", "r²SCAN relaxation in our DFT code, 5 runs (95 to 97 atoms): 17 to 202 s each on 16 vCPUs (AMD EPYC).", "r²SCAN single point, with a search for lower electronic states, in our DFT code (96 atoms): 505 s on 16 vCPUs (AMD EPYC).", "PBEsol single point, with a search for lower electronic states, in our DFT code (96 atoms): 305 s on 16 vCPUs (AMD EPYC).", "RPBE single point, with a search for lower electronic states, in our DFT code (96 atoms): 303 s on 16 vCPUs (AMD EPYC).", "r²SCAN vibrations in our DFT code, 7 runs (95 to 97 atoms): 15 to 444 s each on one H200.", "search for forms on a learned potential, 6 runs (95 to 97 atoms): 38 to 135 s each on 16 vCPUs (AMD EPYC).", "r²SCAN single points on proposed structures in our DFT code, 7 runs (95 to 97 atoms): 52 to 348 s each on 16 vCPUs (AMD EPYC).", "r²SCAN relaxation in our DFT code, 5 runs (95 to 97 atoms): 9 to 16 s each on one H200.", "r²SCAN single point, with a search for lower electronic states, in our DFT code, 8 runs (95 to 97 atoms): 24 to 76 s each on one H200.", "PBEsol single point, with a search for lower electronic states, in our DFT code, 8 runs (95 to 97 atoms): 17 to 28 s each on one H200.", "RPBE single point, with a search for lower electronic states, in our DFT code, 8 runs (95 to 97 atoms): 15 to 22 s each on one H200.", "r²SCAN vibrations, for some of the atoms, in our DFT code, 4 runs (97 atoms): 124 to 139 s each on one H100."]}